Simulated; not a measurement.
{"property": "how strain changes a point defect's energies", "host": "wurtzite ZnO", "formula": "ZnO", "defect": "Li on a site of Zn", "symbol": "Li_Zn", "method": "Plane-wave PAW DFT, in a supercell of 300 sites with one k-point at Γ, Gaussian smearing of 0.01 eV and no symmetry, at 0 K and without vibrations, dispersion or spin–orbit coupling. Each charge starts from its own lowest site, structure and spin, which a search of many sites, rebonded shapes and random moves had found in r²SCAN and HSE06, without strain and with an older build. HSE06 relaxed the atoms to 0.005 eV/Å without strain, and to 0.01 at each strain of the series. DD-r²SCAN and r²SCAN each moved the atoms again, without strain. Each method has its own lattice and elastic constants, and its cutoff's middle is 510 eV in HSE06, 570 eV in DD-r²SCAN and 570 eV in r²SCAN. DD-r²SCAN is a dielectric-dependent global hybrid on r²SCAN, whose 23.1% of exact exchange is the inverse of r²SCAN's optical permittivity. Each relaxed cell was searched for lower electronic states, with an open shell's net spin held. A strained one starts from the unstrained structure and magnetic order, so another form may come lower under strain. Dipoles come from the stress less the perfect supercell's, averaged over the defect's own symmetry. Charged formation energies have Kumagai and Oba's correction, with r²SCAN's static permittivity and its slope in the strain. Their dipoles take the band edge's own slope, in place of the program's estimated offset.", "known_error": "Against measurements, and as a share of their mean size, HSE06 missed the volumes of 12 dopants in Si, Ge, GaAs and diamond by 20% on average, the pressure shifts of 16 levels in Si, Ge, GaAs and InP by 19%, and the traceless dipoles of 6 defects in Si and diamond by 26%, with every clear sign right. Most of those levels' shifts are largely the band's own. No other host was checked, and so no oxide or nitride.", "definitions": "Strain and stress are positive in tension. The conventional cell's a lies along x and its b in the plane of x and y, and tensors are listed as xx, yy, zz, yz, xz and xy. The elastic dipole is minus the formation energy's slope in the strain, with the atoms' chemical potentials fixed. The relaxation volume is that energy's slope in the pressure, where 1 Å³ is 6.24 meV/GPa. It's the crystal's change of volume at a fixed number of sites. An atom's listed neighbours are only its nearest, and may leave out bonds that are over about a tenth longer. A charged defect's values depend on where its electrons go, and have the Fermi level tied to the valence band's top unless they name the conduction band. Where a strain splits either edge, dipoles and slopes take its mean, while the series takes the highest valence state and the lowest conduction one. Under biaxial strain the crystal is a film on the named plane with a free face, and under uniaxial stress a bar along the named direction with free sides, both by linear elasticity. Planes or directions that are alike in HSE06 are listed apart where another method tells them apart. They may be alike only by chance. Otherwise that method's state has less symmetry, or a slight distortion was averaged away in HSE06, and then which of them is singled out is arbitrary. Slopes are for the printed orientation under each equivalent plane or direction. The series takes at each sign the one that lowers the energy most, as if the defect could turn. Each charge is oriented and turned by itself, so the difference of two charges' printed slopes needn't be a level's. The values hold only for the printed form and its copies under the host's symmetry. Any form on an unlike site or along an unlike bond (basal instead of along c, or the reverse) wasn't strained, though it can lie close in energy and have slopes of the other sign.", "notes": ["In DD-r²SCAN the dipole of the charge 0 has other axes than in HSE06, so that state has turned or taken another distortion.", "In HSE06 a first series tipped the charge 0 into a form that is 0.02 eV lower even without strain, and all its values are for that form.", "In HSE06 the charge 0 has a carrier that is only weakly bound, and spreads over many atoms. Its dipole's shape and axis may follow the supercell and its k-point, so those, its slopes and its series away from pure pressure are unreliable in every method."], "host_crystal": {"space_group": "P6_3mc", "a_b_c_Å": {"HSE06": [3.249, 3.249, 5.221], "DD-r²SCAN": [3.226, 3.226, 5.176], "r²SCAN": [3.236, 3.236, 5.211]}, "volume_per_atom_Å3": {"HSE06": 11.94, "DD-r²SCAN": 11.66, "r²SCAN": 11.81}, "bulk_modulus_GPa": {"HSE06": 145, "DD-r²SCAN": 158, "r²SCAN": 150}, "elastic_constants_in_HSE06_GPa": {"C11": 213, "C12": 121, "C13": 105, "C33": 219, "C44": 43, "C66": 46}, "band_gap_eV": {"HSE06": 2.52, "DD-r²SCAN": 3.41, "r²SCAN": 1.26}, "gap_under_pressure_meV_per_GPa": {"HSE06": 16.1, "DD-r²SCAN": 15.4, "r²SCAN": 10.3}, "dipole_to_add_per_unit_charge_for_the_conduction_band_in_HSE06_eV": [1.6, 1.6, 3.6, 0.0, 0.0, 0.0]}, "states": [{"charge": 0, "net_spin_μB": 1, "structure_in_HSE06": {"point_group_within_0.04_Å": "m", "in_words": "One Li has 4 O at 1.99 to 2.01 Å, and lies on a site of Zn, which in the perfect crystal has 4 neighbours at a mean 1.98 Å.", "nearest_atoms_Å": ["Li 0.00 0.00 0.00", "O 0.01 1.89 -0.64", "O 0.01 0.00 1.99", "O -1.62 -0.95 -0.64", "O 1.65 -0.95 -0.64"]}, "Bader_charges_and_volumes_in_HSE06": "Li +0.89 e and 3.1 Å³; the perfect host's O -1.31 e and 13.4 Å³; the perfect host's Zn +1.31 e and 10.4 Å³", "elastic_dipole_eV": {"HSE06": [-4.3, -3.1, -2.9, 0.0, 0.0, 1.0], "DD-r²SCAN": [-3.4, -4.7, -3.2, 0.0, 0.0, 1.1], "r²SCAN": [-4.4, -4.4, -3.8, 0.0, 0.0, 0.0]}, "relaxation_volume_Å3": {"HSE06": -3.8, "DD-r²SCAN": -3.8, "r²SCAN": -4.4}, "slopes_of_the_formation_energy": {"meV_per_%_of_biaxial_strain": {"(0 0 1)": {"HSE06": 47, "DD-r²SCAN": 48, "r²SCAN": 49}}, "meV_per_%_of_strain_under_uniaxial_stress": {"[1 0 0]": {"HSE06": 22, "DD-r²SCAN": 4, "r²SCAN": 13}, "[1 1 0]": {"HSE06": -4, "DD-r²SCAN": 4, "r²SCAN": 13}, "[0 1 0]": {"HSE06": 22, "DD-r²SCAN": 31, "r²SCAN": 13}}}}, {"charge": -1, "net_spin_μB": 0, "structure_in_HSE06": {"point_group_within_0.1_Å": "3m", "in_words": "One Li has 4 O at 1.99 to 2.00 Å, and lies on a site of Zn, which in the perfect crystal has 4 neighbours at a mean 1.98 Å.", "nearest_atoms_Å": ["Li 0.00 0.00 0.00", "O 0.00 1.89 -0.63", "O 1.63 -0.94 -0.63", "O -1.63 -0.94 -0.63", "O 0.00 0.00 2.00"]}, "Bader_charges_and_volumes_in_HSE06": "Li +0.89 e and 3.1 Å³", "elastic_dipole_eV": {"HSE06": [-3.4, -3.4, -2.7, 0.0, 0.0, 0.0], "DD-r²SCAN": [-3.7, -3.7, -3.2, 0.0, 0.0, 0.0], "r²SCAN": [-4.0, -4.0, -3.5, 0.0, 0.0, 0.0]}, "relaxation_volume_Å3": {"HSE06": -3.4, "DD-r²SCAN": -3.6, "r²SCAN": -4.1}, "relaxation_volume_with_the_Fermi_level_at_the_conduction_band_Å3": {"HSE06": -6.0, "DD-r²SCAN": -6.0, "r²SCAN": -5.8}, "slopes_of_the_formation_energy": {"meV_per_%_of_biaxial_strain": {"(0 0 1)": {"HSE06": 41, "DD-r²SCAN": 41, "r²SCAN": 45}}, "meV_per_%_of_strain_under_uniaxial_stress": {"[1 0 0], [1 1 0], [0 1 0]": {"HSE06": 12, "DD-r²SCAN": 11, "r²SCAN": 12}}}}], "levels": [{"transition": "(0/-1)", "above_the_valence_band_eV": {"HSE06": 0.22, "DD-r²SCAN": 0.47, "r²SCAN": 0.17}, "growth_of_its_distance_from_the_valence_band_meV_per_GPa": {"HSE06": 2, "DD-r²SCAN": 2, "r²SCAN": 2}, "growth_of_its_distance_from_the_conduction_band_meV_per_GPa": {"HSE06": 14, "DD-r²SCAN": 14, "r²SCAN": 8}}], "agreement_of_the_methods": "Each of the defect's volumes and slopes has 3 methods. Of the 10 that aren't close to zero, they differ on the sign of 1 (the uniaxial slope for the charge 0 on [1 1 0]), and their range is a median 16% of the largest size.", "series_in_HSE06": {"hydrostatic_pressure": {"volume_change_%": [-1.5, 0.0, 1.5], "pressure_GPa": [2.25, 0.0, -2.1], "band_gap_eV": [2.559, 2.524, 2.489], "charge_0": {"change_in_formation_energy_meV": [-56, 0, 47], "mean_distance_from_Li_to_its_4_nearest_O_Å": [1.97, 1.992, 2.015]}, "charge_-1": {"change_in_formation_energy_meV": [-52, 0, 42], "mean_distance_from_Li_to_its_4_nearest_O_Å": [1.969, 1.991, 2.013]}, "(0/-1)_above_the_valence_band_eV": [0.223, 0.219, 0.215]}, "biaxial_strain_on_(0 0 1)": {"strain_%": [-2.0, -1.0, 0.0, 1.0, 2.0], "stress_GPa": [-4.88, -2.39, 0.0, 2.27, 4.43], "volume_change_per_unit_strain": 1.04, "band_gap_eV": [2.508, 2.519, 2.524, 2.523, 2.516], "rise_of_the_valence_top_beyond_its_mean_slope_meV": [2, 1, 0, 1, 3], "charge_0": {"change_in_formation_energy_meV": [-108, -50, 0, 42, 76], "mean_distance_from_Li_to_its_4_nearest_O_Å": [1.96, 1.976, 1.992, 2.009, 2.027]}, "charge_-1": {"change_in_formation_energy_meV": [-98, -45, 0, 37, 65], "mean_distance_from_Li_to_its_4_nearest_O_Å": [1.96, 1.975, 1.991, 2.008, 2.026]}, "(0/-1)_above_the_valence_band_eV": [0.23, 0.225, 0.219, 0.214, 0.208]}, "uniaxial_stress_along_[1 0 0]_unless_another_is_named": {"strain_%": [-1.0, 0.0, 1.0], "stress_GPa": [-1.33, 0.0, 1.3], "volume_change_per_unit_strain": 0.29, "band_gap_eV": [2.506, 2.524, 2.507], "rise_of_the_valence_top_beyond_its_mean_slope_meV": [17, 0, 16], "charge_0": {"direction": ["[1 0 0]", null, "[1 1 0]"], "change_in_formation_energy_meV": [-31, 0, -4], "mean_distance_from_Li_to_its_4_nearest_O_Å": [1.987, 1.992, 1.997]}, "charge_-1": {"change_in_formation_energy_meV": [-29, 0, -5], "mean_distance_from_Li_to_its_4_nearest_O_Å": [1.986, 1.991, 1.996]}, "(0/-1)_above_the_valence_band_eV": [0.221, 0.219, 0.218]}}, "run_times": ["HSE06 relaxation and search for lower states of the perfect supercell, in the DFT code (300 atoms): 42 s on one H200.", "HSE06 relaxation and search for lower states, in the DFT code, 3 runs (300 atoms): 46 to 113 s each on one H200.", "HSE06 relaxations and searches for lower states under strain of the perfect supercell, in the DFT code, 4 runs (300 atoms): 83 to 149 s each on one H200.", "HSE06 relaxations and searches for lower states under strain, in the DFT code, 3 runs (300 atoms): 352 to 418 s each on one H200.", "DD-r²SCAN relaxation and search for lower states of the perfect supercell, in the DFT code (300 atoms): 66 s on one H200.", "DD-r²SCAN relaxation and search for lower states, in the DFT code, 2 runs (300 atoms): 66 to 191 s each on one H200.", "r²SCAN relaxation and search for lower states of the perfect supercell, in the DFT code (300 atoms): 86 s on 32 vCPUs (AMD EPYC).", "r²SCAN relaxation and search for lower states, in the DFT code, 2 runs (300 atoms): 108 to 235 s each on 32 vCPUs (Intel Xeon)."]}